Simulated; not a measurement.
{"property": "nucleation of a metal on a surface: a small cluster, flat against heaped", "metal": "Cu", "atoms": 3, "substrate": "bare GaAs(110)", "series": ["Cu clusters on bare GaAs(110), by the number of atoms", "Clusters of 3 atoms on bare GaAs(110), by the metal", "Clusters of 3 Cu atoms, by the substrate"], "slab": "The slab was cut from the bulk crystal, with 5 atomic layers and a bare, relaxed back. The lowest 2 are held. Its cell has 60 atoms.", "method": "Plane-wave PAW DFT, with a dipole correction, a 2×2 k-mesh shifted off Γ and 0.03 eV of Gaussian smearing, from which the energies are extrapolated to none. r²SCAN+rVV10 (cutoff 450 eV) chose the structures. PBEsol (420 eV) and rev-vdW-DF2 (420 eV) relaxed those again wherever they give a value, with no wider search. All are on r²SCAN+rVV10's lattice. In the DFT code each final energy had a search for lower electronic states with collinear spins, which doesn't try every magnetic order. There is no spin–orbit, zero-point or thermal term, and no vibrations were calculated. The free atom is in each method's lowest state, which needn't be the real atom's.", "search": "The learned potentials PET-MAD-S v1.6.0 and PET-OMat-S v1.0.0 (with D3) and a third one relaxed 370 random, grown and altered starts, and any that split or came within 4.3 Å of its periodic image was dropped. r²SCAN+rVV10 at 450 eV on a 1×1 k-mesh shifted off Γ began to relax 21 of their low structures, and went on with 9, of which 4 had the full settings. A potential also chose some of the relaxations' steps, but every structure here ends on DFT's own forces (at most 0.06 eV/Å, or 0.08 in the other relaxed methods).", "definitions": "A cluster is heaped if an atom sits on top of others, or stands over 1.2 Å above one and clearly further from the slab, so an upright one counts. Any other is called flat, and can be tilted, puckered or even three-dimensional. Either may be a saddle. One under which a bond of the slab has parted counts apart, as reacted. Reactions, alloying and defects weren't searched for. But for their difference, the energies are of the lower of flat and heaped, and a positive binding is a gain.", "known_errors": "This method missed our own marks against measurements. In r²SCAN+rVV10, dimers' binding on metals had a median error of 47% (0.09 eV; always guessing the measured median gives 34%), too strong in 6 of 14, with the right sign in 10 of 11 changes over 0.1 eV. Lone atoms' binding, nearly all on metals, had a median error of 26% (0.53 eV; always guessing the measured median gives 15%), too strong in 21 of 26, with the right sign in 48 of 62 changes over 0.1 eV. Whether the flat cluster of six is the lower gave the observed wetting in 50 of 59 pairs, and wrongly said 'wets' in 9 and 'does not wet' in 0, while guessing that metals alone are wetted gets 50. No nitride, silica or passivated face was among these. A search of twice the effort from another seed, on 25 random pairs of this sort, ended over 0.1 eV lower for 8 of 129 structures and as much higher for 1 (by at most 1.2 eV, or 11% of that one's binding against free atoms). It found 6 forms that the first hadn't, and missed 3. With a denser mesh (and a metal one layer thicker) or a wider sheet, the binding per atom of 12 clusters of four against free atoms moved by at most 0.09 eV (2%). Heaped less flat moved by at most 0.11 eV (10% of its mean size), but for one case whose new search missed the lowest heap, by 2.0 eV.", "doubts": ["Some of these results are doubtful; see the notes after them."], "note": "Its heaped form reaches 2.4 Å deeper than the flat one, into the surface or a hollow of it, and so isn't a mound on top.", "energies_eV": {"heaped less flat, for the whole cluster (positive if flat is lower)": {"r²SCAN+rVV10": 0.01, "PBEsol": -0.04, "rev-vdW-DF2": 0.08}, "binding per atom, against lone adatoms": {"r²SCAN+rVV10": 0.5, "rev-vdW-DF2": 0.53}, "binding of the last atom, against a lone adatom": {"r²SCAN+rVV10": 0.36, "rev-vdW-DF2": 0.44}, "energy per atom over the bulk metal": {"r²SCAN+rVV10": 1.17, "PBEsol": 1.03, "rev-vdW-DF2": 0.99}, "binding per atom, against free atoms": {"r²SCAN+rVV10": 2.97, "PBEsol": 3.05, "rev-vdW-DF2": 2.61}}, "agreement_on_the_sign": {"heaped less flat, for the whole cluster (positive if flat is lower)": "too close to tell, as a value is within 0.05 eV of zero", "binding per atom, against lone adatoms": "all 2 methods agree"}, "structures_in_r²SCAN+rVV10": {"surface_cell_ang": [[11.98, 0.0], [0.0, 11.3]], "flat": {"shape": "planar", "raised_atoms": 0, "distances_between_neighbours_ang": [2.44, 2.44], "each_atom's_nearest_in_the_slab_ang": ["Ga 2.40, As 2.43", "As 2.55, Ga 2.56, Ga 2.56, As 2.82", "Ga 2.40, As 2.43"], "heights_over_the_clean_slab's_highest_atom_but_H_ang": [0.61, 0.52, 0.61], "largest_move_of_a_slab_atom_but_H_ang": 0.62, "bader_charge_e": 0.33, "atoms'_Hirshfeld_moments_muB": [0.1, 0.2, 0.1], "moment_of_the_cell_muB": 1.0, "highest_filled_and_lowest_empty_level_on_the_mesh_from_the_vacuum_eV": [-4.85, -4.59], "binding_within_the_cluster_lifted_off_and_frozen_eV": 3.36, "binding_of_that_frozen_cluster_to_the_slab_eV": 5.55, "distance_to_its_periodic_image_ang": 7.4, "atoms_from_its_middle_ang": ["Cu -2.29 -0.29 0.03", "Cu 0.00 0.56 -0.06", "Cu 2.29 -0.28 0.03"], "nearest_slab_atoms_ang": ["Ga 2.01 1.96 -0.80", "Ga -2.02 1.95 -0.80", "As 3.91 -1.98 -0.61", "As -3.92 -1.98 -0.62", "As -0.01 -1.91 -0.67", "As 0.00 3.36 -0.46", "As 2.00 0.63 -2.90", "As -2.00 0.63 -2.91", "Ga 0.00 -0.77 -2.93", "Ga -1.99 -3.26 -1.26", "Ga 1.98 -3.26 -1.26", "Ga 3.96 -0.81 -2.86", "Ga -3.96 -0.81 -2.86"]}, "heaped": {"shape": "planar", "raised_atoms": 1, "distances_between_neighbours_ang": [2.43, 2.94], "each_atom's_nearest_in_the_slab_ang": ["Ga 2.37, As 2.38", "As 2.38, As 2.47, Ga 2.58, As 2.64, Ga 2.66, Ga 2.73", "As 2.46, Ga 2.47, Ga 2.69"], "heights_over_the_clean_slab's_highest_atom_but_H_ang": [0.64, -1.85, 0.47], "largest_move_of_a_slab_atom_but_H_ang": 0.77, "bader_charge_e": 0.43, "atoms'_Hirshfeld_moments_muB": [0.0, 0.0, 0.1], "moment_of_the_cell_muB": 1.0, "highest_filled_and_lowest_empty_level_on_the_mesh_from_the_vacuum_eV": [-4.69, -4.12], "binding_within_the_cluster_lifted_off_and_frozen_eV": 2.8, "binding_of_that_frozen_cluster_to_the_slab_eV": 6.09, "distance_to_its_periodic_image_ang": 9.5, "atoms_from_its_middle_ang": ["Cu 1.57 -1.04 0.89", "Cu -0.81 1.42 -1.60", "Cu -0.76 -0.38 0.71"], "nearest_slab_atoms_ang": ["Ga 1.09 1.18 0.24", "As 2.93 -2.87 0.20", "As -0.94 2.73 0.38", "As -1.04 -2.77 0.19", "As 1.00 -0.20 -2.06", "Ga -1.03 3.98 -1.79", "As -1.03 2.62 -3.95", "Ga -2.90 1.14 0.12", "As -2.98 -0.21 -2.00", "Ga 1.01 1.21 -4.02", "Ga -0.99 -1.66 -2.07", "Ga 2.99 -1.65 -1.98", "Ga -3.05 1.19 -3.99", "Ga 0.93 -4.05 -0.44"]}}, "lone_adatom": {"binding_against_the_free_atom_eV": {"r²SCAN+rVV10": 2.47, "rev-vdW-DF2": 2.09}, "in_r²SCAN+rVV10": {"each_atom's_nearest_in_the_slab_ang": ["As 2.37, Ga 2.39, As 2.56, Ga 2.67"], "heights_over_the_clean_slab's_highest_atom_but_H_ang": [0.04], "largest_move_of_a_slab_atom_but_H_ang": 0.44, "bader_charge_e": 0.14, "atoms'_Hirshfeld_moments_muB": [0.2], "moment_of_the_cell_muB": 1.0, "highest_filled_and_lowest_empty_level_on_the_mesh_from_the_vacuum_eV": [-4.8, -4.18]}}, "free_atom's_unpaired_electrons": {"r²SCAN+rVV10": 1.0, "PBEsol": 1.0, "rev-vdW-DF2": 1.0, "HSE06+D3(BJ)": 1.0}, "bulk_metal_cohesive_energy_eV": {"r²SCAN+rVV10": 4.14, "PBEsol": 4.08, "rev-vdW-DF2": 3.6}, "clean_slab_in_r²SCAN+rVV10": {"band_edges_from_the_vacuum_on_a_2x2_mesh_through_Gamma_eV": [-5.17, -4.16]}, "other_runs": "Those of the lone adatom, the clean slab and the other references are in this pair's record of two atoms, and each smaller cluster's in its own.", "notes_on_the_results": {"doubts": ["An atom of the heaped cluster of 2 lies 1.9 Å below the slab's highest atom but H, and so in the surface or a hollow of it.", "An atom of the heaped cluster lies 1.9 Å below the slab's highest atom but H, and so in the surface or a hollow of it.", "The lone adatom is only metastable. A separate search found one that stretches or opens a bond of the surface, and is more strongly bound by 0.10 eV in rev-vdW-DF2 (5% of its binding)."]}, "run_times": ["relaxations with a learned potential, and not DFT, 4 runs (63 atoms): 1 to 16 s each on one shared H100.", "search for a cluster's structures on the learned potential PET-MAD-S v1.6.0 (63 atoms): 458 s on 8 vCPUs (AMD EPYC).", "search for a cluster's structures on the learned potential PET-OMat-S v1.0.0 (63 atoms): 289 s on 8 vCPUs (AMD EPYC).", "r²SCAN+rVV10 points of a first look at a cluster, in the DFT code, 7 runs (63 atoms): 85 to 212 s each on 8 vCPUs (AMD EPYC, Intel Xeon).", "r²SCAN+rVV10 points of a first look at a cluster (first steps chosen on PET-MAD-S v1.6.0, corrected to them), in the DFT code, 8 runs (63 atoms): 129 to 276 s each on 8 vCPUs (AMD EPYC, Intel Xeon).", "r²SCAN+rVV10 points of a first look at a cluster (first steps chosen on PET-OMat-S v1.0.0, corrected to them), in the DFT code, 6 runs (63 atoms): 108 to 159 s each on 8 vCPUs (AMD EPYC).", "r²SCAN+rVV10 points that relax a cluster, in the DFT code, 6 runs (63 atoms): 46 to 297 s each on 8 vCPUs (AMD EPYC, Intel Xeon).", "r²SCAN+rVV10 points that relax a cluster (first steps chosen on PET-OMat-S v1.0.0, corrected to them), in the DFT code (63 atoms): 68 s on 8 vCPUs (AMD EPYC).", "r²SCAN+rVV10 points that relax a cluster, with the search for lower states, in the DFT code, 4 runs (63 atoms): 208 to 357 s each on 16 vCPUs (AMD EPYC, Intel Xeon).", "PBEsol points that relax a cluster, with the search for lower states, in the DFT code, 2 runs (63 atoms): 207 to 317 s each on 16 vCPUs (AMD EPYC, Intel Xeon).", "rev-vdW-DF2 points that relax a cluster, with the search for lower states, in the DFT code, 2 runs (63 atoms): 182 to 282 s each on 16 vCPUs (AMD EPYC).", "r²SCAN+rVV10 single points of a cluster lifted off its slab, with the search for lower states, in the DFT code, 2 runs (3 atoms): 35 to 122 s each on 8 vCPUs (AMD EPYC, Intel Xeon)."]}